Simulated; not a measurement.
{"material": "P6₃/mcm Sc₅Si₃(10-10) on P4/nmm NdSF(001)", "family": "metals on semiconductors and insulators", "design": {"substrate": "NdSF", "film": "Sc5Si3", "fit": 1}, "method": "One abrupt interface between two stoichiometric slabs in vacuum, at 0 K, with the film strained to the substrate. Indices are on the axes of each space group's standard setting. Each crystal was relaxed beforehand in r²SCAN+rVV10 in VASP. The learned potential PET-MAD ranked its faces and endings, and with D3 chose the arrangement, and but for magnetic metals and some other magnets set the film's thinning and inner displacements and each slab's far face, which DFT holds as they are. r²SCAN+rVV10 in our DFT code (PAW, 480 eV, dipole correction) relaxed up to 6 Å on each side of the interface, and the same atoms of each slab alone, for up to three pairs of endings. The values are those of the pair with the highest work of separation less the cost of its two cuts, which is the potential's less what the bare slabs gain in DFT. Band edges are those of the unstrained bulk crystals in HSE06, plus any spin–orbit shift from r²SCAN in VASP, lined up by the atoms' potentials in each slab's middle, and followed to the interface along any field there.", "check_against_measurements": {"summary": "The barriers were compared with published measurements on 249 pairs, whatever face was measured and with a pair's two barriers related by its measured gap, and were 0.45 eV off for electrons and 0.53 for holes (root mean square), with the largest misses on wide gaps. Their differences between two substrates under one metal beat predicting none, though for electrons only narrowly without the gaps of over 5 eV, but those between two metals on one substrate didn't: they were 0.44 eV off against 0.38, though 70% of those measured at 0.2 eV or more had the right sign. The works were compared with those of 62 pairs, mostly from liquid drops on ceramics or glass and then raised by 28% (the median by which the solid metals' calculated surface energies exceed their liquids' measured surface tensions), and were 0.76 J/m² too high on average, most of all on nitrides, SiC and diamond, and their differences were worse than predicting none (1.04 against 0.54 J/m²). The dipole is unchecked. Where two metals' barriers were calculated to differ by 0.65 eV or more, the measured difference was typically a third of that, so a ranking of metals is the calculation's, and may not hold in real contacts. The 25 electron barriers that were calculated at 0.6 eV or less, with 1.5 eV or more for holes, were 0.5 eV too low on average. About a fifth of the library was added after this comparison: most of its magnets, ordered alloys and semimetals, every crystal of over 24 atoms, and those with Pr, Nd or a noble gas. Eleven electron barriers with those metals, seven of them Cr's, were then 0.77 eV off, or 0.43 without Cr on BN, which was 2.2 eV too low. Three more were stopped unfinished.", "properties": {"electron barrier": {"bar": "missed, with an error in a change of substrate of 0.63 eV, against a bar of 0.40 and 1.31 for predicting no change", "least_change_taken_as_resolved": "0.65 eV"}, "hole barrier": {"bar": "missed, with an error in a change of substrate of 0.80 eV, against a bar of 0.40 and 1.71 for predicting no change", "least_change_taken_as_resolved": "0.8 eV"}}, "failed": {"a barrier's change between two metals on one substrate": "an error of 0.44 eV, against a bar of 0.40 and 0.38 for predicting no change", "work of separation": "an error in a change of 1.04 J/m², against a bar of 0.45 and 0.54 for predicting no change"}}, "known_limit": "Against measurements of liquid metals on crystals with a gap, this method's works of separation did worse than predicting no change. They are those of ideal, clean faces, and can be many times the measured ones, above all on diamond, SiC and nitrides.", "warnings": ["The 4f electrons of Nd are held in the core, as for a trivalent atom, by pslibrary's PAW files with an added f projector that was set by agreement with VASP.", "In real NdSF, 4f levels can lie inside this gap, which may then be narrower, and neither code has them.", "Nothing tests how far the two crystals would react in time, or whether this interface could be grown. Other faces, endings or oxygen contents can give very different values."], "caution": "Some of these results are doubtful; see the notes after them.", "substrate": {"formula": "NdSF", "space_group": "P4/nmm", "lattice_lengths_A": [3.932, 3.932, 6.899], "face": "(001)", "cells_in_the_ending": 1, "outer_planes_before_relaxing": "S, Nd at 0.9 Å, F₂ at 2.4 Å", "on_the_relaxed_bare_face": "each element's outermost atom lies at a depth of 0.0 Å for S, 0.9 Å for Nd and 2.5 Å for F", "hse06_gap_eV": 2.05, "r2scan_rvv10_gap_without_spin_orbit_coupling_eV": 1.61, "spin_orbit_coupling_included": true, "bare_ionisation_energy_eV": 6.93, "bare_electron_affinity_eV": 4.88}, "film": {"formula": "Sc5Si3", "space_group": "P6_3/mcm", "lattice_lengths_A": [7.882, 7.882, 5.826], "face": "(10-10)", "cells_in_the_ending": 1, "outer_planes_before_relaxing": "Sc₂, Sc₂ at 0.6 Å, Si₂ at 1.0 Å, Si₂ at 2.5 Å", "on_the_relaxed_bare_face": "each element's outermost atom lies at a depth of 0.0 Å for Sc and 0.7 Å for Si", "note": "The lattice lengths are the unstrained crystal's, and the bare levels the strained film's.", "bare_work_function_eV": 3.12}, "fit": "2 cells of Sc₅Si₃(10-10) on 6 of NdSF(001), with [1-210] along [100], in 92.8 Å² and 172 atoms; the film is strained by +1.2% and −0.2% in the plane and +0.0% along its normal", "values": {"electron_barrier_eV": -0.37, "hole_barrier_eV": 2.43, "work_of_separation_J_per_m2": 1.58, "shortest_distance_across_A": 2.46, "interface_dipole_eV": -1.38}, "standard_errors": {"electron_barrier_eV": 0.37, "hole_barrier_eV": 0.37, "interface_dipole_eV": 0.37}, "definitions": {"electron_barrier_eV": "The substrate's conduction edge less the Fermi level.", "hole_barrier_eV": "The Fermi level less the substrate's valence edge.", "work_of_separation_J_per_m2": "The energy to part the interface into two relaxed slabs, with the film still strained.", "shortest_distance_across_A": "The shortest distance between an atom of the substrate and one of the film.", "interface_dipole_eV": "How far joining raises the film's levels against the substrate's, from where a common vacuum level puts them.", "standard_errors": "Rough allowances for tied endings, a field in a slab, charge in r²SCAN's bands or a semimetal's gap on the k-mesh. They aren't statistical, and leave out the method's own error."}, "search": ["the learned potential PET-MAD, with D3's dispersion, relaxed 30 placings of 3 pairs of endings, and has a work of separation of 1.72 J/m² for this one", "NdSF ends, before relaxing and in one cell of its face, in S, Nd at 0.9 Å, F₂ at 2.4 Å", "Sc₅Si₃ ends, before relaxing and in one cell of its face, in Sc₂, Sc₂ at 0.6 Å, Si₂ at 1.0 Å, Si₂ at 2.5 Å", "the potential has no spin, and was given La in place of Nd"], "other_endings": ["in the same DFT with Sc₅Si₃ ending in Si₂, Sc₂ at 0.4 Å, Sc₂ at 1.0 Å, Sc₂Si₂ at 2.7 Å, which ranks 0.42 J/m² behind: electron barrier −0.14 eV, hole barrier 2.19 eV, dipole −0.11 eV and work of separation 1.17 J/m², with a bare work function of 4.63 eV for Sc₅Si₃ and Si–S nearest across (its joined cell's furthest atom, of Sc, moved 0.38 Å; less sure, for charge in r²SCAN's own bands and a negative barrier)", "in the same DFT with Sc₅Si₃ ending in Sc₂Si₂, Sc₂ at 1.6 Å, Sc₂ at 2.3 Å, Si₂ at 2.7 Å, which ranks 0.53 J/m² behind: electron barrier −0.15 eV, hole barrier 2.20 eV, dipole −1.40 eV and work of separation 1.05 J/m², with a bare work function of 3.33 eV for Sc₅Si₃ and Sc–S nearest across (its joined cell's furthest atom, of Si, moved 0.58 Å; less sure, for charge in r²SCAN's own bands and a negative barrier)"], "bonding": "shortest distance across 2.46 Å (Sc–S, the film's atom first); contacts within 1.17 times their covalent radii and 0.7 Å of both atoms' shortest: Sc–S 14.0 per nm² at 2.46–2.96 Å, Sc–Nd 1.1 per nm² at 3.36 Å", "structure": {"cell_A": [[7.864, 0.0, 0.0], [0.0, 11.796, 0.0], [0.0, 0.0, 48.0]], "symbols": "S Nd F F Nd S S Nd F F Nd S S Nd F F Nd S S Nd F F Nd S S Nd F F Nd S S Nd F F Nd S S Nd F F Nd S S Nd F F Nd S S Nd F F Nd S S Nd F F Nd S S Nd F F Nd S S Nd F F Nd S S Nd F F Nd S S Nd F F Nd S S Nd F F Nd S S Nd F F Nd S S Nd F F Nd S S Nd F F Nd S Sc Sc Si Si Sc Sc Sc Sc Si Si Si Si Sc Sc Sc Sc Sc Sc Si Si Sc Sc Sc Sc Si Si Si Si Sc Sc Sc Sc Sc Sc Si Si Sc Sc Sc Sc Si Si Si Si Sc Sc Sc Sc Sc Sc Si Si Sc Sc Sc Sc Si Si Si Si Sc Sc Sc Sc", "substrate_atoms": 108, "positions_from_the_learned_potential_A": [[1.97, 11.8, 7.43], [0.01, 1.96, 8.38], [0.01, 11.79, 10.04], [1.97, 1.96, 10.04], [1.97, 11.79, 11.68], [0.0, 1.97, 12.58], [1.97, 0.0, 14.63], [0.0, 1.97, 15.48], [0.0, 0.0, 17.06], [1.97, 1.97, 17.06], [1.97, 0.0, 18.63], [0.0, 1.97, 19.48], [1.97, 0.0, 21.53], [7.86, 1.94, 22.38], [7.85, 11.8, 24.12], [2.04, 1.96, 24.16], [1.99, 11.79, 25.65], [7.85, 1.87, 26.69], [1.97, 3.93, 7.43], [0.01, 5.89, 8.38], [0.01, 3.93, 10.04], [1.97, 5.89, 10.04], [1.97, 3.93, 11.68], [0.0, 5.9, 12.58], [1.97, 3.93, 14.63], [0.0, 5.9, 15.48], [0.0, 3.93, 17.06], [1.97, 5.9, 17.06], [1.97, 3.93, 18.63], [0.0, 5.9, 19.48], [1.97, 3.93, 21.53], [0.02, 5.9, 22.34], [0.04, 3.88, 24.05], [2.0, 5.89, 24.11], [1.95, 3.91, 25.72], [7.84, 5.9, 26.42], [1.97, 7.86, 7.43], [0.01, 9.82, 8.38], [0.01, 7.86, 10.04], [1.97, 9.83, 10.04], [1.97, 7.86, 11.68], [0.0, 9.83, 12.58], [1.97, 7.86, 14.63], [0.0, 9.83, 15.48], [0.0, 7.86, 17.06], [1.97, 9.83, 17.06], [1.97, 7.86, 18.63], [0.0, 9.83, 19.48], [1.97, 7.86, 21.53], [7.86, 9.85, 22.37], [0.05, 7.91, 24.05], [2.04, 9.82, 24.16], [1.95, 7.88, 25.72], [7.84, 9.91, 26.68], [5.9, 11.8, 7.43], [3.94, 1.96, 8.38], [3.94, 11.79, 10.04], [5.9, 1.96, 10.04], [5.9, 11.79, 11.68], [3.93, 1.97, 12.58], [5.9, 0.0, 14.63], [3.93, 1.97, 15.48], [3.93, 0.0, 17.06], [5.9, 1.97, 17.06], [5.9, 0.0, 18.63], [3.93, 1.97, 19.48], [5.9, 0.0, 21.53], [3.94, 1.96, 22.36], [3.97, 11.79, 24.24], [5.85, 1.93, 24.13], [5.85, 11.79, 25.9], [4.21, 2.4, 27.1], [5.9, 3.93, 7.43], [3.94, 5.89, 8.38], [3.94, 3.93, 10.04], [5.9, 5.89, 10.04], [5.9, 3.93, 11.68], [3.93, 5.9, 12.58], [5.9, 3.93, 14.63], [3.93, 5.9, 15.48], [3.93, 3.93, 17.06], [5.9, 5.9, 17.06], [5.9, 3.93, 18.63], [3.93, 5.9, 19.48], [5.9, 3.93, 21.53], [3.9, 5.89, 22.33], [3.89, 3.93, 24.13], [5.85, 5.89, 24.01], [5.91, 3.96, 25.5], [3.72, 5.89, 26.89], [5.9, 7.86, 7.43], [3.94, 9.82, 8.38], [3.94, 7.86, 10.04], [5.9, 9.83, 10.04], [5.9, 7.86, 11.68], [3.93, 9.83, 12.58], [5.9, 7.86, 14.63], [3.93, 9.83, 15.48], [3.93, 7.86, 17.06], [5.9, 9.83, 17.06], [5.9, 7.86, 18.63], [3.93, 9.83, 19.48], [5.9, 7.86, 21.53], [3.94, 9.83, 22.35], [3.89, 7.85, 24.13], [5.85, 9.86, 24.13], [5.91, 7.83, 25.49], [4.22, 9.39, 27.08], [1.88, 2.94, 40.57], [5.28, 0.0, 40.57], [4.55, 2.93, 40.47], [2.61, 11.78, 40.47], [6.54, 2.94, 38.85], [0.62, 11.78, 38.85], [3.58, 10.31, 38.26], [3.58, 1.46, 38.26], [5.98, 11.78, 37.92], [1.18, 2.94, 37.92], [5.13, 2.94, 36.41], [2.03, 11.79, 36.41], [7.51, 10.31, 36.01], [7.51, 1.47, 36.01], [4.53, 11.78, 35.39], [2.63, 2.94, 35.39], [5.48, 2.94, 33.75], [1.68, 11.79, 33.75], [0.47, 2.94, 33.75], [6.68, 0.0, 33.75], [2.63, 2.97, 32.1], [4.53, 11.79, 32.1], [7.53, 10.3, 31.46], [7.54, 1.48, 31.46], [2.0, 11.78, 31.11], [5.11, 2.93, 31.07], [1.22, 3.07, 29.61], [5.91, 11.79, 29.57], [3.45, 10.35, 29.29], [3.44, 1.43, 29.3], [0.57, 11.78, 28.69], [6.52, 2.77, 28.73], [1.88, 8.84, 40.57], [5.28, 5.9, 40.57], [4.55, 8.83, 40.47], [2.61, 5.89, 40.47], [6.54, 8.83, 38.85], [0.62, 5.89, 38.85], [3.58, 4.41, 38.26], [3.58, 7.36, 38.26], [5.98, 5.89, 37.92], [1.18, 8.84, 37.92], [5.13, 8.84, 36.41], [2.03, 5.89, 36.41], [7.51, 4.41, 36.01], [7.51, 7.36, 36.01], [4.53, 5.89, 35.39], [2.63, 8.84, 35.39], [5.48, 8.84, 33.75], [1.68, 5.89, 33.75], [0.47, 8.83, 33.75], [6.68, 5.9, 33.75], [2.63, 8.81, 32.1], [4.54, 5.89, 32.1], [7.49, 4.42, 31.51], [7.5, 7.36, 31.5], [2.09, 5.88, 31.06], [5.11, 8.84, 31.07], [1.22, 8.72, 29.61], [5.96, 5.89, 29.65], [3.67, 4.4, 29.15], [3.66, 7.38, 29.16], [0.62, 5.89, 28.8], [6.53, 8.99, 28.72]], "relaxed_positions_A": [[1.97, 11.8, 7.43], [0.01, 1.96, 8.38], [0.01, 11.79, 10.04], [1.97, 1.96, 10.04], [1.97, 11.79, 11.68], [0.0, 1.97, 12.58], [1.97, 0.0, 14.63], [0.0, 1.97, 15.48], [0.0, 0.0, 17.06], [1.97, 1.97, 17.06], [1.97, 0.0, 18.63], [0.0, 1.97, 19.48], [1.97, 0.0, 21.53], [7.86, 1.94, 22.33], [7.84, 11.8, 24.0], [2.06, 1.97, 24.07], [1.97, 11.8, 25.46], [7.85, 1.88, 26.47], [1.97, 3.93, 7.43], [0.01, 5.89, 8.38], [0.01, 3.93, 10.04], [1.97, 5.89, 10.04], [1.97, 3.93, 11.68], [0.0, 5.9, 12.58], [1.97, 3.93, 14.63], [0.0, 5.9, 15.48], [0.0, 3.93, 17.06], [1.97, 5.9, 17.06], [1.97, 3.93, 18.63], [0.0, 5.9, 19.48], [1.97, 3.93, 21.53], [0.02, 5.9, 22.31], [0.05, 3.85, 23.95], [2.0, 5.9, 23.98], [1.96, 3.93, 25.55], [7.86, 5.9, 26.2], [1.97, 7.86, 7.43], [0.01, 9.82, 8.38], [0.01, 7.86, 10.04], [1.97, 9.83, 10.04], [1.97, 7.86, 11.68], [0.0, 9.83, 12.58], [1.97, 7.86, 14.63], [0.0, 9.83, 15.48], [0.0, 7.86, 17.06], [1.97, 9.83, 17.06], [1.97, 7.86, 18.63], [0.0, 9.83, 19.48], [1.97, 7.86, 21.53], [7.86, 9.85, 22.33], [0.05, 7.94, 23.95], [2.06, 9.83, 24.07], [1.96, 7.86, 25.55], [7.85, 9.91, 26.47], [5.9, 11.8, 7.43], [3.94, 1.96, 8.38], [3.94, 11.79, 10.04], [5.9, 1.96, 10.04], [5.9, 11.79, 11.68], [3.93, 1.97, 12.58], [5.9, 0.0, 14.63], [3.93, 1.97, 15.48], [3.93, 0.0, 17.06], [5.9, 1.97, 17.06], [5.9, 0.0, 18.63], [3.93, 1.97, 19.48], [5.9, 0.0, 21.53], [3.94, 1.97, 22.32], [3.98, 11.8, 24.19], [5.83, 1.93, 24.02], [5.87, 11.79, 25.72], [4.2, 2.35, 26.86], [5.9, 3.93, 7.43], [3.94, 5.89, 8.38], [3.94, 3.93, 10.04], [5.9, 5.89, 10.04], [5.9, 3.93, 11.68], [3.93, 5.9, 12.58], [5.9, 3.93, 14.63], [3.93, 5.9, 15.48], [3.93, 3.93, 17.06], [5.9, 5.9, 17.06], [5.9, 3.93, 18.63], [3.93, 5.9, 19.48], [5.9, 3.93, 21.53], [3.91, 5.9, 22.3], [3.9, 3.94, 24.03], [5.84, 5.9, 23.92], [5.92, 3.95, 25.35], [3.79, 5.9, 26.65], [5.9, 7.86, 7.43], [3.94, 9.82, 8.38], [3.94, 7.86, 10.04], [5.9, 9.83, 10.04], [5.9, 7.86, 11.68], [3.93, 9.83, 12.58], [5.9, 7.86, 14.63], [3.93, 9.83, 15.48], [3.93, 7.86, 17.06], [5.9, 9.83, 17.06], [5.9, 7.86, 18.63], [3.93, 9.83, 19.48], [5.9, 7.86, 21.53], [3.94, 9.83, 22.32], [3.9, 7.85, 24.02], [5.83, 9.87, 24.02], [5.92, 7.84, 25.35], [4.2, 9.44, 26.86], [1.84, 2.95, 40.39], [5.24, 0.01, 40.38], [4.51, 2.94, 40.29], [2.57, 11.79, 40.29], [6.5, 2.94, 38.67], [0.58, 11.79, 38.67], [3.54, 10.32, 38.08], [3.54, 1.47, 38.08], [5.94, 11.79, 37.74], [1.14, 2.94, 37.74], [5.1, 2.94, 36.23], [1.99, 11.79, 36.22], [7.48, 10.32, 35.82], [7.48, 1.47, 35.83], [4.49, 11.79, 35.21], [2.59, 2.94, 35.21], [5.44, 2.94, 33.57], [1.64, 11.79, 33.56], [0.44, 2.94, 33.57], [6.65, 0.0, 33.56], [2.59, 2.99, 31.92], [4.49, 11.79, 31.9], [7.5, 10.31, 31.26], [7.51, 1.48, 31.25], [1.97, 11.79, 30.91], [5.08, 2.95, 30.87], [1.19, 3.12, 29.42], [5.89, 11.79, 29.38], [3.42, 10.35, 29.09], [3.41, 1.44, 29.09], [0.51, 11.79, 28.49], [6.52, 2.8, 28.56], [1.84, 8.84, 40.39], [5.24, 5.9, 40.38], [4.51, 8.84, 40.29], [2.57, 5.89, 40.29], [6.5, 8.84, 38.67], [0.58, 5.89, 38.67], [3.54, 4.42, 38.08], [3.54, 7.37, 38.08], [5.94, 5.89, 37.74], [1.14, 8.84, 37.74], [5.1, 8.84, 36.23], [1.99, 5.89, 36.22], [7.48, 4.42, 35.82], [7.48, 7.37, 35.83], [4.49, 5.89, 35.21], [2.59, 8.84, 35.21], [5.44, 8.84, 33.57], [1.64, 5.89, 33.56], [0.44, 8.84, 33.57], [6.65, 5.9, 33.56], [2.59, 8.8, 31.92], [4.5, 5.89, 31.9], [7.45, 4.43, 31.32], [7.45, 7.36, 31.31], [2.05, 5.89, 30.85], [5.08, 8.84, 30.87], [1.19, 8.68, 29.42], [5.94, 5.9, 29.44], [3.68, 4.41, 28.91], [3.67, 7.37, 28.92], [0.56, 5.9, 28.6], [6.51, 8.99, 28.56]], "largest_force_eV_per_A": 0.028}, "notes_on_the_results": {"warnings": ["The Fermi level has reached r²SCAN's own conduction band, whose carriers hold it back, so the barriers are less sure. The edges are read just behind the relaxed atoms.", "A negative barrier's size isn't reliable, since the edges were corrected after the charge had settled, and the k-mesh misses the band's extremum. It means that there is little or no barrier, and that the other is about the gap."]}, "run_times": ["structure search with the learned potential PET-MAD and D3 (172 atoms): 312 s on 16 vCPUs (AMD EPYC).", "r²SCAN+rVV10 potentials and edges of a bulk crystal in our DFT code (6 atoms): 4 s on 16 vCPUs (AMD EPYC).", "HSE06 band edges of a bulk crystal in our DFT code (6 atoms): 16 s on 16 vCPUs (AMD EPYC).", "r²SCAN+rVV10 relaxation of a slab in our DFT code, 7 runs (64 to 172 atoms): 70 to 1,080 s each on 16 vCPUs (Intel Xeon).", "r²SCAN+rVV10 single point of a slab in our DFT code, 3 runs (172 atoms): 193 to 366 s each on 60 vCPUs (AMD EPYC, Intel Xeon).", "r²SCAN+rVV10 single point of a slab in our DFT code, 4 runs (64 to 108 atoms): 66 to 101 s each on 16 vCPUs (Intel Xeon)."]}